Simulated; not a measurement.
{"reaction": "Ga(CH3O)F2 + CH3OH → Ga(CH3O)2F + HF", "what": "Protolysis in the gas: the CH3O of CH3OH takes the place of F on Ga, and that leaves with its H.", "about": "One reaction of two uncharged molecules in the gas. The first is a precursor for atomic layer or chemical vapour deposition, a fragment of one or the product of its earlier exchanges, and the other a co-reactant, etchant, by-product or radical that it may meet. Such reactions run where doses overlap, and are only analogues of those on a surface. The reaction was listed by rule, so the same pair may react faster in another way, and its molecules may never have been made. Each is taken as a monomer, though some, such as BH3 and many of Al's, dimerise. Formulas show which atoms are joined, and no multiple bonds.", "method": {"program": "PySCF 2.15.1, in Gaussian basis sets with density fitting. Elements beyond Kr have scalar-relativistic core potentials, and lighter ones no relativity.", "search": "The learned potential OrbMol-v2 searched each molecule's shapes, conformers and spins. It sought the path from random guesses with the bonds half made, and by drawing the free molecules together, and followed each saddle down on both sides. Isomers of one complex are taken to interconvert freely.", "structures": "The lowest few forms of each molecule and the lowest path's saddles were relaxed in ωB97X-D3(BJ), in def2-TZVP with def2-SVP on C and H. So were that path's intermediates, and the reactants' complex and the deepest one where the potential binds them by over 34 kJ/mol, in one whole spin. That functional also gave the harmonic vibrations (by finite differences), the dipoles, the Mayer bond orders and the Hirshfeld charges, whose free atoms are spherical, spin-restricted Hartree–Fock ones.", "energies": "Single points on those structures in def2-TZVPD, with no counterpoise correction. ωB97M-V is the main method, and each molecule has the spin that is lowest in it. Open shells are unrestricted, and so is a singlet saddle, pair's complex or molecule with a partly filled d shell, where ωB97X-D3(BJ) finds that lower. Those states were tested for stability only in that functional, from which the others start. The d⁰ molecules of Cr, Ru and Os were tested too, unless a doubt says otherwise, but are taken as open shells only where all four functionals prefer that by 8 kJ/mol or more, since exact exchange favours it. Other singlet molecules are restricted and untested. r²SCAN has no exact exchange, and usually puts barriers too low. Spin–orbit coupling is left out, but for the levels of free O, OH and halogen atoms, which are from separate first-order PBE0 runs in our DFT code.", "CCSD(T)": "On restricted Hartree–Fock orbitals with a frozen core, in def2-TZVPP, plus MP2's change on going to def2-QZVPP. It isn't extrapolated to a complete basis. Transition metals' outer s and p shells, and the d shells of Ga to Br and In to I, are correlated in these valence bases with no counterpoise correction, which overbinds their saddles and complexes (by up to 26 kJ/mol, or 39%, in a few tests in MP2).", "thermal_terms": "Ideal gases at 1 bar, of rigid rotors with unscaled harmonic vibrations, each in one conformer. The entropy of modes under about 100 cm⁻¹ is damped by Grimme's formula. All the methods share these terms.", "rates": "Transition-state theory from the free reactants over each saddle, with Eckart's tunnelling. That is in series with their meeting, as hard spheres 5 Å across, and with the products' parting, by detailed balance with such a meeting (or for a single product, with its falling apart at kT/h). They're forward rates, in the limit of high pressure, with any complex in a steady state. An error of 10 kJ/mol changes one eightfold at 300 °C. The shared entropies' error can be tenfold too, and isn't in the spread."}, "known_errors": ["Against measurements on small molecules, ωB97M-V missed three of our five marks. Its reaction enthalpies are off by 7 kJ/mol on average (8%) in 27 cases with no transition metal, which passed, and by 20 (24%) in 14 with one, which missed. Its 16 rates of abstraction are off threefold on average, which passed. Its 12 other rates are off twentyfold, and their changes between like cases by 106%, which missed. The worst are its only two of transition metals: Ti(NMe2)4 with NH3 is ten million times too slow, for no known reason, and Fe(CO)4 with H2, which changes spin, 20,000 times too fast. Its 20 activation energies are off by 7 kJ/mol (42%), which missed. In that order CCSD(T), which lacks that Ti case, is off by 6%, 16%, elevenfold, eightfold and 21%. Four more cases have no calculated rate. Nearly all the rates are of silanes and germanes, and none is of Mo, W, Ru, Rh or Ir, nor of an exchange between centres, a silylation, an addition to an oxo or a transfer of O.", "In 47 random cases with a rate, most of them small, a separate search from other random starts gave one over ten times higher in 1 (2%), by 300,000 times, and over ten times lower in 2.", "DFT refines only the potential's lowest saddle for a stage, unless that fails. "], "molecules": {"Ga(CH3O)F2": {"spin": "singlet", "reacting_bonds": ["Ga–F 1.73 Å, order 1.04"], "charges_e": ["Ga +0.77"], "dipole_D": 2.31, "symmetry_number": 1}, "CH3OH": {"spin": "singlet", "reacting_bonds": ["H–O 0.96 Å, order 0.98"], "dipole_D": 1.78, "symmetry_number": 1}, "Ga(CH3O)2F": {"spin": "singlet", "reacting_bonds": ["Ga–O 1.76 Å, order 1.16"], "charges_e": ["Ga +0.73"], "dipole_D": 0.44, "symmetry_number": 2}, "HF": {"spin": "singlet", "reacting_bonds": ["H–F 0.93 Å, order 0.97"], "dipole_D": 1.9, "symmetry_number": 1}}, "reaction_enthalpy_at_298_K_kJ_mol": {"ωB97M-V": 23.9, "PW6B95-D3(BJ)": 24.5, "PBE0-D3(BJ)": 23.2, "r²SCAN-D4": 24.7, "CCSD(T)": 18.2, "range": "6.5 kJ/mol, 28% of their mean size", "signs": "agree"}, "of_which_zero_point_kJ_mol": -6.2, "reaction_entropy_at_298_K_J_mol_K": -24.1, "ωB97M-V_reaction_free_energy_at_1_bar_kJ_mol": {"100 °C": 33.4, "200 °C": 36.5, "300 °C": 39.6, "400 °C": 42.7}, "paths": [{"whole_spin": "singlet", "tries": 80, "path": "The lowest found. A lower one may exist.", "stages": [{"no_barrier": "On the potential the free products can fall together into the reactants' complex with no barrier. ωB97X-D3(BJ) single points at 20 places on that approach, from +1 to -142 kJ/mol over those molecules in their lowest spins, show none over 4 kJ/mol, though one between two of them wouldn't show, and that functional and basis tend to bind more than ωB97M-V does."}], "lowest_complexes_found": [{"what": "the reactants' complex", "enthalpy_over_the_free_reactants_at_298_K_kJ_mol": {"ωB97M-V": -103.8, "PW6B95-D3(BJ)": -97.7, "PBE0-D3(BJ)": -99.2, "r²SCAN-D4": -106.0, "range": "8.3 kJ/mol, 8% of their mean size", "signs": "agree"}, "entropy_at_298_K_J_mol_K": -154.4, "parting": ["Ga–F 1.77 Å, order 0.95", "H–O 0.97 Å, order 0.93"], "forming": ["Ga–O 2.02 Å, order 0.45", "H–F 3.40 Å, order 0.00"], "charge_on_the_first_reactants_atoms_e": -0.29}]}], "rates": {"no_saddle": "The methods enter only by the reaction's free energy, so their agreement says nothing of the rate's error.", "°C": [100, 200, 300, 400], "log10_rate_constant_cm3_per_molecule_and_s": {"ωB97M-V": [-14.0, -13.3, -12.8, -12.5], "PW6B95-D3(BJ)": [-14.0, -13.3, -12.8, -12.5], "PBE0-D3(BJ)": [-13.9, -13.2, -12.7, -12.4], "r²SCAN-D4": [-14.1, -13.3, -12.9, -12.5], "CCSD(T)": [-13.2, -12.6, -12.3, -12.0], "range": [0.9, 0.7, 0.6, 0.5]}, "ωB97M-V_log10_chance_per_collision": [-4.6, -3.9, -3.5, -3.2], "ωB97M-V_limited_at_300_°C_by": "the products' parting, so this is only a ceiling, and the need to line up can make the real rate far lower"}, "run_times": ["search over shapes, conformers and spins, with the learned potential OrbMol-v2, 4 runs (2 to 12 atoms): 12 to 37 s each on 4 vCPUs (AMD EPYC, Intel Xeon).", "ωB97X-D3(BJ) relaxations and vibrations, and single points in four functionals, in PySCF, 2 runs (8 to 12 atoms): 129 to 787 s each on 8 vCPUs (AMD EPYC).", "ωB97X-D3(BJ) relaxations and vibrations, and single points in four functionals, in PySCF, 2 runs (2 to 6 atoms): 10 to 31 s each on 4 vCPUs (AMD EPYC).", "search for a reaction's path, with the learned potential OrbMol-v2 (14 atoms): 259 s on 16 vCPUs (Intel Xeon).", "ωB97X-D3(BJ) single points along a path, in PySCF (14 atoms): 237 s on 8 vCPUs (Intel Xeon).", "ωB97X-D3(BJ) relaxation of a complex, its vibrations, and single points in four functionals, in PySCF (14 atoms): 426 s on 8 vCPUs (AMD EPYC).", "CCSD(T) in a triple-zeta basis, and MP2 in that and a quadruple-zeta one, in PySCF (8 atoms): 367 s on 8 vCPUs (AMD EPYC).", "CCSD(T) in a triple-zeta basis, and MP2 in that and a quadruple-zeta one, in PySCF, 2 runs (2 to 6 atoms): 4 to 21 s each on 4 vCPUs (AMD EPYC).", "CCSD(T) in a triple-zeta basis, and MP2 in that and a quadruple-zeta one, in PySCF (12 atoms): 905 s on 16 vCPUs (Intel Xeon)."]}